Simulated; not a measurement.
{"reaction": "IrH(CO)4 + Si2H6 → Ir(SiH3)(CO)4 + SiH4", "what": "Silylation in the gas: H on Ir changes places with SiH3 on the Si of Si2H6.", "about": "One reaction of two uncharged molecules in the gas. The first is a precursor for atomic layer or chemical vapour deposition, a fragment of one or the product of its earlier exchanges, and the other a co-reactant, etchant, by-product or radical that it may meet. Such reactions run where doses overlap, and are only analogues of those on a surface. The reaction was listed by rule, so the same pair may react faster in another way, and its molecules may never have been made. Each is taken as a monomer, though some, such as BH3 and many of Al's, dimerise. Formulas show which atoms are joined, and no multiple bonds.", "method": {"program": "PySCF 2.15.1, in Gaussian basis sets with density fitting. Elements beyond Kr have scalar-relativistic core potentials, and lighter ones no relativity.", "search": "The learned potential OrbMol-v2 searched each molecule's shapes, conformers and spins. It sought the path from random guesses with the bonds half made, and by drawing the free molecules together, and followed each saddle down on both sides. Isomers of one complex are taken to interconvert freely.", "structures": "The lowest few forms of each molecule and the lowest path's saddles were relaxed in ωB97X-D3(BJ), in def2-TZVP with def2-SVP on C and H. So were that path's intermediates, and the reactants' complex and the deepest one where the potential binds them by over 34 kJ/mol, in one whole spin. That functional also gave the harmonic vibrations (by finite differences), the dipoles, the Mayer bond orders and the Hirshfeld charges, whose free atoms are spherical, spin-restricted Hartree–Fock ones.", "energies": "Single points on those structures in def2-TZVPD, with no counterpoise correction. ωB97M-V is the main method, and each molecule has the spin that is lowest in it. Open shells are unrestricted, and so is a singlet saddle, pair's complex or molecule with a partly filled d shell, where ωB97X-D3(BJ) finds that lower. Those states were tested for stability only in that functional, from which the others start. The d⁰ molecules of Cr, Ru and Os were tested too, unless a doubt says otherwise, but are taken as open shells only where all four functionals prefer that by 8 kJ/mol or more, since exact exchange favours it. Other singlet molecules are restricted and untested. r²SCAN has no exact exchange, and usually puts barriers too low. Spin–orbit coupling is left out, but for the levels of free O, OH and halogen atoms, which are from separate first-order PBE0 runs in our DFT code.", "CCSD(T)": "On restricted Hartree–Fock orbitals with a frozen core, in def2-TZVPP, plus MP2's change on going to def2-QZVPP. It isn't extrapolated to a complete basis. Transition metals' outer s and p shells, and the d shells of Ga to Br and In to I, are correlated in these valence bases with no counterpoise correction, which overbinds their saddles and complexes (by up to 26 kJ/mol, or 39%, in a few tests in MP2).", "thermal_terms": "Ideal gases at 1 bar, of rigid rotors with unscaled harmonic vibrations, each in one conformer. The entropy of modes under about 100 cm⁻¹ is damped by Grimme's formula. All the methods share these terms.", "rates": "Transition-state theory from the free reactants over each saddle, with Eckart's tunnelling. That is in series with their meeting, as hard spheres 5 Å across, and with the products' parting, by detailed balance with such a meeting (or for a single product, with its falling apart at kT/h). They're forward rates, in the limit of high pressure, with any complex in a steady state. An error of 10 kJ/mol changes one eightfold at 300 °C. The shared entropies' error can be tenfold too, and isn't in the spread."}, "known_errors": ["Against measurements on small molecules, ωB97M-V missed three of our five marks. Its reaction enthalpies are off by 7 kJ/mol on average (8%) in 27 cases with no transition metal, which passed, and by 20 (24%) in 14 with one, which missed. Its 16 rates of abstraction are off threefold on average, which passed. Its 12 other rates are off twentyfold, and their changes between like cases by 106%, which missed. The worst are its only two of transition metals: Ti(NMe2)4 with NH3 is ten million times too slow, for no known reason, and Fe(CO)4 with H2, which changes spin, 20,000 times too fast. Its 20 activation energies are off by 7 kJ/mol (42%), which missed. In that order CCSD(T), which lacks that Ti case, is off by 6%, 16%, elevenfold, eightfold and 21%. Four more cases have no calculated rate. Nearly all the rates are of silanes and germanes, and none is of Mo, W, Ru, Rh or Ir, nor of an exchange between centres, a silylation, an addition to an oxo or a transfer of O.", "In 47 random cases with a rate, most of them small, a separate search from other random starts gave one over ten times higher in 1 (2%), by 300,000 times, and over ten times lower in 2.", "DFT refines only the potential's lowest saddle for a stage, unless that fails. "], "molecules": {"IrH(CO)4": {"spin": "singlet", "reacting_bonds": ["Ir–H 1.62 Å, order 0.76"], "charges_e": ["Ir -0.02"], "dipole_D": 0.79, "symmetry_number": 3}, "Si2H6": {"spin": "singlet", "reacting_bonds": ["Si–Si 2.33 Å, order 0.95"], "charges_e": ["Si +0.20"], "dipole_D": 0.0, "symmetry_number": 6}, "Ir(SiH3)(CO)4": {"spin": "singlet", "reacting_bonds": ["Ir–Si 2.44 Å, order 0.76"], "charges_e": ["Ir -0.03"], "dipole_D": 1.43, "symmetry_number": 3}, "SiH4": {"spin": "singlet", "reacting_bonds": ["Si–H 1.48 Å, order 0.96"], "charges_e": ["Si +0.29"], "dipole_D": 0.0, "symmetry_number": 12}}, "reaction_enthalpy_at_298_K_kJ_mol": {"ωB97M-V": -40.0, "PW6B95-D3(BJ)": -35.4, "PBE0-D3(BJ)": -31.9, "r²SCAN-D4": -32.9, "CCSD(T)": -40.0, "range": "8.1 kJ/mol, 22% of their mean size", "signs": "agree"}, "of_which_zero_point_kJ_mol": -0.9, "reaction_entropy_at_298_K_J_mol_K": -15.1, "ωB97M-V_reaction_free_energy_at_1_bar_kJ_mol": {"100 °C": -33.7, "200 °C": -31.2, "300 °C": -28.6, "400 °C": -25.8}, "paths": [{"whole_spin": "singlet", "tries": 128, "path": "The lowest found. A lower one may exist.", "stages": [{"saddle_between": "the reactants' complex and the products' complex, by descents in DFT", "imaginary_mode_cm-1": "777i", "enthalpy_over_the_free_reactants_at_298_K_kJ_mol": {"ωB97M-V": 238.7, "PW6B95-D3(BJ)": 223.4, "PBE0-D3(BJ)": 214.1, "r²SCAN-D4": 215.3, "range": "24.6 kJ/mol, 11% of their mean size", "signs": "agree"}, "of_which_zero_point_kJ_mol": -8.1, "entropy_at_298_K_J_mol_K": -147.1, "parting": ["Ir–H 1.68 Å, order 0.48", "Si–Si 2.55 Å, order 0.70"], "forming": ["Ir–Si 2.51 Å, order 0.50", "Si–H 2.09 Å, order 0.16"], "other_bonds_between_the_two": ["C–Si 2.90 Å, order 0.12", "C–Si 2.89 Å, order 0.12", "H–Si 2.13 Å, order 0.17"], "charge_on_the_first_reactants_atoms_e": 0.4, "structure_Å": "Ir 0.00 0.00 0.00; C -1.33 -0.37 -1.45; O -2.14 -0.57 -2.23; C 1.81 -0.08 -0.82; O 2.88 -0.11 -1.19; C -0.06 -1.82 0.72; O -0.03 -2.91 1.03; C -0.24 1.95 -0.07; O -0.32 3.07 -0.22; H 0.52 0.35 1.56; Si 0.31 0.80 3.60; H 1.29 -0.30 3.92; H -0.48 1.02 4.85; H 1.11 2.05 3.39; Si -1.57 0.33 1.93; H -1.83 1.80 2.15; H -1.70 -0.94 2.73; H -2.82 0.10 1.09"}]}], "rates": {"°C": [100, 200, 300, 400], "log10_rate_constant_cm3_per_molecule_and_s": {"ωB97M-V": [-47.4, -40.3, -35.6, -32.3], "PW6B95-D3(BJ)": [-45.3, -38.6, -34.2, -31.1], "PBE0-D3(BJ)": [-44.0, -37.6, -33.4, -30.4], "r²SCAN-D4": [-44.2, -37.7, -33.5, -30.5], "range": [3.4, 2.7, 2.2, 1.9]}, "ωB97M-V_log10_chance_per_collision": [-37.9, -30.9, -26.2, -22.9], "ωB97M-V_limited_at_300_°C_by": "a saddle", "ωB97M-V_tunnelling_factor_at_the_highest_saddle": [1.5, 1.3, 1.2, 1.1]}, "run_times": ["search over shapes, conformers and spins, with the learned potential OrbMol-v2, 4 runs (5 to 13 atoms): 13 to 42 s each on 4 vCPUs (AMD EPYC, Intel Xeon).", "ωB97X-D3(BJ) relaxations and vibrations, and single points in four functionals, in PySCF, 2 runs (10 to 13 atoms): 663 to 1,866 s each on 8 vCPUs (AMD EPYC).", "ωB97X-D3(BJ) relaxations and vibrations, and single points in four functionals, in PySCF, 2 runs (5 to 8 atoms): 24 to 60 s each on 4 vCPUs (AMD EPYC).", "search for a reaction's path, with the learned potential OrbMol-v2, 2 runs (18 atoms): 569 to 615 s each on 16 vCPUs (AMD EPYC).", "ωB97X-D3(BJ) saddle search and vibrations, and single points in four functionals, in PySCF (18 atoms): 4,089 s on 16 vCPUs (AMD EPYC).", "CCSD(T) in a triple-zeta basis, and MP2 in that and a quadruple-zeta one, in PySCF (10 atoms): 3,558 s on 16 vCPUs (AMD EPYC).", "CCSD(T) in a triple-zeta basis, and MP2 in that and a quadruple-zeta one, in PySCF, 2 runs (5 to 8 atoms): 38 to 59 s each on 4 vCPUs (AMD EPYC).", "CCSD(T) in a triple-zeta basis, and MP2 in that and a quadruple-zeta one, in PySCF (13 atoms): 3,613 s on 32 vCPUs (AMD EPYC)."]}